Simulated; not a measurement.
{"formula": "Ba3Sn4P6", "space_group": "P2_1/m", "property": "effective masses", "method": {"name": "r²SCAN+rVV10 without spin–orbit coupling or phonons, as the bare bands' conductivity masses, averaged over each edge's carriers at 300 K", "program": "The DFT code and BoltzTraP2 26.3.1", "known_error": "In our tests against HSE06 with spin–orbit coupling, r²SCAN's mean masses were 8% off for the electrons of 12 semiconductors and 13% off for the holes of nine, which were mostly too light."}, "notes": ["A carrier's mass is the harmonic mean over directions.", "The distance to the next band is the least at one k-point, among the states within 0.1 eV of the edge.", "Coordinates of k are in the reciprocal axes of the conventional cell."], "caution": "The crystal's structure or ground state is in some doubt; see the notes after the results.", "structure": {"cell": {"a": 8.088, "b": 7.69, "c": 12.214, "beta": 99.76}, "sites": [["Ba", "2e", -0.0014, 0.25, 0.4756], ["Ba", "2e", 0.0935, 0.25, 0.8611], ["Ba", "2e", 0.5845, 0.25, 0.849], ["Sn", "2e", 0.1618, 0.25, 0.186], ["Sn", "2e", 0.6833, 0.25, 0.1882], ["Sn", "4f", 0.4739, 0.0655, 0.3947], ["P", "2e", 0.3945, 0.25, 0.069], ["P", "2e", 0.8865, 0.25, 0.0551], ["P", "4f", 0.1822, 0.5183, 0.3087], ["P", "4f", 0.2754, 0.0176, 0.6885]], "relaxed_in": "r²SCAN+rVV10", "starting_structure": "a guess, made by putting other elements into another crystal's structure, and relaxing or resizing it with learned potentials"}, "values": {"electron_mass_mₑ": 0.42, "electron_masses_by_direction_mₑ": {"along a": 0.17, "along b": 1.2, "normal to the ab plane": 1.9}, "electron_density_of_states_mass_mₑ": 0.89, "effective_density_of_conduction_states_at_300_K_per_cm3": 2.1e+19, "conduction_bottom_at": "zone-boundary point k = (0, 0, 0.5)", "distance_to_the_next_conduction_band_eV": 0.16, "hole_mass_mₑ": 0.84, "hole_masses_by_direction_mₑ": {"along b": 0.37, "at 2° from [10−1]": 2.1, "at 21° from [101]": 2.6}, "hole_density_of_states_mass_mₑ": 1.2, "effective_density_of_valence_states_at_300_K_per_cm3": 3.3e+19, "valence_top_at": "zone-boundary point k = (0, 0, 0.5)", "distance_to_the_next_valence_band_eV": 0.05}, "ground_state": {"method": "r²SCAN+rVV10", "program": "dft", "energy_above_hull_meV_per_atom": 28, "magnetic_order": "none"}, "notes_on_the_results": {"notes": ["The remaining notes are on the crystal's structure and ground state.", "At its size, the gap in r²SCAN+rVV10 is typically 20 to 40% too narrow, by our tests, and can be under half the real one."]}, "run_times": {"this_property": ["r²SCAN+rVV10 single point with band energies, 6 runs (26 atoms, 12 k-points): from 16 s (bands at 28 k-points) to 93 s (bands at 320 k-points) on 16 vCPUs (AMD EPYC), summing to 5.7 min.", "r²SCAN+rVV10 single point with band energies (26 atoms, 12 k-points, bands at 1 k-point): 17 s on 4 vCPUs (AMD EPYC).", "BoltzTraP2, band interpolation and Boltzmann transport (26 atoms, 7 bands, 659 irreducible k-points): 14 s on 4 vCPUs (AMD EPYC).", "Together these used 93 vCPU-minutes."]}}